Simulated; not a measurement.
{"material": "P4₂/mnm MnO₂(100) on Fm-3m CaS(100)", "family": "junctions of semiconductors and insulators", "design": {"substrate": "CaS", "film": "MnO2", "fit": 1}, "method": "One abrupt interface between two stoichiometric slabs in vacuum, at 0 K, with the film strained to the substrate. Indices are on the axes of each space group's standard setting. Each crystal was relaxed beforehand in r²SCAN+rVV10 in VASP. The learned potential PET-MAD ranked its faces and endings, and with D3 chose the arrangement, and but for magnetic metals and some other magnets set the film's thinning and inner displacements and each slab's far face, which DFT holds as they are. r²SCAN+rVV10 in our DFT code (PAW, 480 eV, dipole correction) relaxed up to 6 Å on each side of the interface, and the same atoms of each slab alone, for up to three pairs of endings. The values are those of the pair with the highest work of separation less the cost of its two cuts, which is the potential's less what the bare slabs gain in DFT. Band edges are those of the unstrained bulk crystals in HSE06, plus any spin–orbit shift from r²SCAN in VASP, lined up by the atoms' potentials in each slab's middle, and followed to the interface along any field there.", "check_against_measurements": {"summary": "The valence offsets were compared with published measurements on 103 pairs, whatever face was measured, and the conduction offsets on 40, many of them derived from measured gaps. They were 0.91 and 0.93 eV off (root mean square). Half of the valence offsets were within 0.38 eV, but 19 missed by over 1 eV, and the worst by 3.9 eV. Sorted afterwards, those with a face that is said to be made neutral by a partly filled plane, or with a warning of a field, did no better than predicting no change, and those with a gap of over 6 eV were about 1.2 eV off. The work and the dipole are unchecked. About a fifth of the library was added after this comparison: most of its magnets, ordered alloys and semimetals, every crystal of over 24 atoms, and those with Pr, Nd or a noble gas.", "properties": {"valence offset": {"bar": "missed, with a mean error in a change of 0.92 eV, against a bar of 0.35 and 1.76 for predicting no change", "least_change_taken_as_resolved": "0.95 eV"}, "conduction offset": {"bar": "missed, with a mean error in a change of 0.70 eV, against a bar of 0.35 and 1.42 for predicting no change", "least_change_taken_as_resolved": "0.95 eV"}}}, "known_limit": "Our DFT code often warns that a k-mesh, which is shifted off Γ, lacks the crystal's symmetry. For 107 bulk crystals with that warning, the HSE06 gaps were within 0.1 eV of VASP's. Its effect on the slabs is untested.", "warnings": ["HSE06 can miss a magnet's gap by over 1 eV. It makes those of iron(III)'s and chromium(III)'s oxides too wide, and those of manganese(II)'s compounds too narrow.", "Nothing tests how far the two crystals would react in time, or whether this interface could be grown. Other faces, endings or oxygen contents can give very different values."], "caution": "Some of these results are doubtful; see the notes after them.", "substrate": {"formula": "CaS", "space_group": "Fm-3m", "lattice_lengths_A": [5.684, 5.684, 5.684], "face": "(100)", "cells_in_the_ending": 1, "outer_planes_before_relaxing": "CaS, CaS at 2.8 Å", "on_the_relaxed_bare_face": "each element's outermost atom lies at a depth of 0.0 Å for S and 0.1 Å for Ca", "hse06_gap_eV": 3.4, "r2scan_rvv10_gap_without_spin_orbit_coupling_eV": 2.75, "spin_orbit_coupling_included": false, "bare_ionisation_energy_eV": 5.45, "bare_electron_affinity_eV": 2.06}, "film": {"formula": "MnO2", "space_group": "P4_2/mnm", "lattice_lengths_A": [4.381, 4.381, 2.862], "face": "(100)", "cells_in_the_ending": 1, "outer_planes_before_relaxing": "O, Mn at 0.9 Å, O at 1.7 Å, O at 2.2 Å", "on_the_relaxed_bare_face": "each element's outermost atom lies at a depth of 0.0 Å for O and 0.9 Å for Mn", "space_group_note": "The group is that without the spins. The cell was relaxed in a magnetic order of lower symmetry.", "note": "The lattice lengths are the unstrained crystal's, and the bare levels the strained film's.", "hse06_gap_eV": 1.77, "r2scan_rvv10_gap_without_spin_orbit_coupling_eV": 0.38, "spin_orbit_coupling_included": false, "bare_ionisation_energy_eV": 8.62, "bare_electron_affinity_eV": 6.84}, "fit": "4 cells of MnO₂(100) on 3 of CaS(100), with [001] along [001], in 48.5 Å² and 162 atoms; the film is strained by −0.7% and −2.7% in the plane and +1.5% along its normal", "values": {"valence_offset_eV": -1.12, "conduction_offset_eV": -2.74, "work_of_separation_J_per_m2": 0.56, "shortest_distance_across_A": 2.42, "interface_dipole_eV": 2.05, "alignment": "staggered (type II), with the lower conduction edge in MnO₂ and the higher valence edge in CaS"}, "standard_errors": {"valence_offset_eV": 0.2, "conduction_offset_eV": 0.2, "interface_dipole_eV": 0.2}, "definitions": {"valence_offset_eV": "The film's valence edge less the substrate's.", "conduction_offset_eV": "The film's conduction edge less the substrate's.", "work_of_separation_J_per_m2": "The energy to part the interface into two relaxed slabs, with the film still strained.", "shortest_distance_across_A": "The shortest distance between an atom of the substrate and one of the film.", "interface_dipole_eV": "How far joining raises the film's levels against the substrate's, from where a common vacuum level puts them.", "standard_errors": "Rough allowances for tied endings, a field in a slab, charge in r²SCAN's bands or a semimetal's gap on the k-mesh. They aren't statistical, and leave out the method's own error."}, "search": ["the learned potential PET-MAD, with D3's dispersion, relaxed 32 placings, and has a work of separation of 0.50 J/m² for this one", "CaS ends, before relaxing and in one cell of its face, in CaS, CaS at 2.8 Å", "MnO₂ ends, before relaxing and in one cell of its face, in O, Mn at 0.9 Å, O at 1.7 Å, O at 2.2 Å", "the potential has no spin, and was given Ge in place of Mn"], "other_endings": [], "bonding": "shortest distance across 2.42 Å (O–Ca, the film's atom first); contacts within 1.17 times their covalent radii and 0.7 Å of both atoms' shortest: O–Ca 4.1 per nm² at 2.42–2.45 Å", "magnetism": ["bulk MnO₂ is antiferromagnetic, with 2.7 µB on Mn, which came lowest from 7 collinear starts in VASP's r²SCAN before it was relaxed, by 5 meV for each magnetic atom; longer and non-collinear orders weren't tried, and the real crystal's may differ", "in our DFT code's spheres, which differ from VASP's, its magnetic atoms nearest the interface have 2.4 to 2.7 µB on Mn, against 2.4 µB on Mn at the bare face; inside the slab they have 2.4 µB on Mn", "MnO₂'s cells are counted as magnetic ones, and its slab's moments needn't cancel", "with spins started as in the bulk, the joined cell has 0.2 µB, and its parts 0.0"], "moments_of_the_structures_atoms_bohr_magnetons": [-0.0, -0.0, -0.0, -0.0, -0.0, -0.0, -0.0, -0.0, -0.0, -0.01, -0.01, -0.03, 0.0, -0.18, -0.0, -0.0, -0.0, -0.0, -0.0, -0.0, -0.0, -0.0, -0.0, -0.01, -0.0, -0.04, 0.0, -0.15, -0.0, -0.0, -0.0, -0.0, -0.0, -0.0, -0.0, -0.0, 0.0, -0.01, 0.0, -0.01, 0.0, -0.02, -0.03, -2.4, -0.03, 0.04, 2.36, 0.05, -0.04, -2.37, -0.06, 0.05, 2.37, 0.05, -0.05, -2.37, -0.05, 0.05, 2.37, 0.05, -0.05, -2.37, -0.05, 0.05, 2.38, 0.04, -0.06, -2.32, -0.04, 0.02, 2.63, -0.13, -0.03, -2.4, -0.03, 0.04, 2.36, 0.05, -0.04, -2.37, -0.06, 0.05, 2.37, 0.05, -0.05, -2.37, -0.05, 0.05, 2.37, 0.05, -0.05, -2.37, -0.05, 0.06, 2.38, 0.04, -0.05, -2.31, -0.03, 0.02, 2.47, -0.01, -0.03, -2.4, -0.03, 0.04, 2.36, 0.05, -0.04, -2.37, -0.06, 0.05, 2.37, 0.05, -0.05, -2.37, -0.05, 0.05, 2.37, 0.05, -0.05, -2.36, -0.05, 0.05, 2.38, 0.04, -0.06, -2.32, -0.04, 0.04, 2.67, 0.0, -0.03, -2.4, -0.03, 0.04, 2.36, 0.05, -0.04, -2.37, -0.06, 0.05, 2.37, 0.05, -0.05, -2.37, -0.05, 0.05, 2.37, 0.05, -0.05, -2.37, -0.05, 0.06, 2.38, 0.04, -0.05, -2.32, -0.03, 0.02, 2.44, 0.04], "structure": {"cell_A": [[4.019, 4.019, 0.0], [-8.039, 4.019, 0.0], [0.0, 0.0, 56.0]], "symbols": "Ca S Ca S Ca S Ca S Ca S Ca S Ca S Ca S Ca S Ca S Ca S Ca S Ca S Ca S Ca S Ca S Ca S Ca S Ca S Ca S Ca S O Mn O O Mn O O Mn O O Mn O O Mn O O Mn O O Mn O O Mn O O Mn O O Mn O O Mn O O Mn O O Mn O O Mn O O Mn O O Mn O O Mn O O Mn O O Mn O O Mn O O Mn O O Mn O O Mn O O Mn O O Mn O O Mn O O Mn O O Mn O O Mn O O Mn O O Mn O O Mn O O Mn O O Mn O O Mn O O Mn O O Mn O O Mn O O Mn O O Mn O", "substrate_atoms": 42, "positions_from_the_learned_potential_A": [[-4.02, 4.02, 7.08], [-2.01, 6.03, 7.0], [-2.01, 6.03, 9.84], [-4.02, 4.02, 9.88], [-4.02, 4.02, 12.7], [-2.01, 6.03, 12.7], [-2.01, 6.03, 15.54], [-4.02, 4.02, 15.54], [-4.02, 4.02, 18.38], [-2.01, 6.03, 18.38], [-2.02, 6.05, 21.25], [-4.0, 4.01, 21.2], [-3.98, 4.0, 24.14], [-2.02, 6.05, 23.99], [-4.02, 8.04, 7.08], [-6.03, 6.03, 7.0], [-6.03, 6.03, 9.84], [-4.02, 8.04, 9.88], [0.0, 0.0, 12.7], [2.01, 2.01, 12.7], [2.01, 2.01, 15.54], [0.0, 0.0, 15.54], [0.0, 0.0, 18.38], [2.01, 2.01, 18.38], [-6.01, 6.02, 21.25], [0.0, 0.01, 21.2], [0.0, 0.02, 24.19], [-6.0, 6.01, 23.97], [0.0, 4.02, 7.08], [-2.01, 2.01, 7.0], [-2.01, 2.01, 9.84], [0.0, 4.02, 9.88], [-0.0, 4.02, 12.7], [-2.01, 2.01, 12.7], [-2.01, 2.01, 15.54], [-0.0, 4.02, 15.54], [-0.0, 4.02, 18.38], [-2.01, 2.01, 18.38], [-2.0, 2.01, 21.26], [0.01, 4.03, 21.2], [0.01, 4.03, 24.02], [-1.98, 2.01, 24.05], [1.12, 5.03, 49.0], [-0.26, 4.4, 48.03], [-4.04, 2.15, 47.26], [0.53, 3.61, 46.58], [-4.84, 2.95, 45.78], [-1.22, 5.35, 44.94], [1.29, 4.85, 44.39], [-0.31, 4.45, 43.54], [-3.9, 2.0, 42.64], [0.62, 3.51, 42.21], [-4.83, 2.94, 41.31], [-1.25, 5.39, 40.42], [1.27, 4.89, 39.98], [-0.31, 4.45, 39.09], [-3.9, 2.0, 38.2], [0.62, 3.51, 37.76], [-4.83, 2.94, 36.87], [-1.25, 5.39, 35.97], [1.27, 4.89, 35.54], [-0.31, 4.45, 34.64], [-3.9, 2.0, 33.75], [0.62, 3.51, 33.31], [-4.83, 2.94, 32.42], [-1.22, 5.36, 31.54], [1.3, 4.85, 30.99], [-0.33, 4.46, 30.18], [-3.98, 2.1, 29.35], [0.48, 3.66, 28.7], [-4.8, 2.9, 27.94], [-1.34, 5.47, 27.0], [-3.9, 6.03, 49.0], [-5.29, 5.41, 48.03], [3.0, 3.15, 47.26], [-4.49, 4.61, 46.58], [2.19, 3.95, 45.78], [1.8, 2.34, 44.94], [-3.73, 5.86, 44.39], [-5.33, 5.45, 43.54], [-4.9, 7.02, 42.64], [-4.4, 4.51, 42.21], [2.2, 3.94, 41.31], [1.77, 2.38, 40.42], [-3.76, 5.9, 39.98], [-5.33, 5.45, 39.09], [-4.9, 7.02, 38.2], [-4.4, 4.51, 37.76], [2.2, 3.94, 36.87], [1.77, 2.38, 35.97], [-3.76, 5.9, 35.54], [-5.33, 5.45, 34.64], [-4.9, 7.02, 33.75], [-4.4, 4.51, 33.31], [2.2, 3.94, 32.42], [1.79, 2.35, 31.54], [-3.72, 5.85, 30.99], [-5.35, 5.46, 30.18], [3.05, 3.1, 29.35], [-4.54, 4.66, 28.69], [2.23, 3.91, 27.95], [1.58, 2.56, 26.93], [-0.89, 3.02, 49.0], [-2.27, 2.39, 48.03], [-2.03, 4.16, 47.26], [-1.48, 1.6, 46.58], [-2.83, 4.96, 45.78], [-3.23, 3.34, 44.94], [-0.72, 2.84, 44.39], [-2.32, 2.44, 43.54], [-1.89, 4.01, 42.64], [-1.39, 1.5, 42.21], [-2.82, 4.95, 41.31], [-3.26, 3.38, 40.42], [-0.74, 2.88, 39.98], [-2.32, 2.44, 39.09], [-1.89, 4.01, 38.2], [-1.39, 1.5, 37.76], [-2.82, 4.95, 36.87], [-3.26, 3.38, 35.97], [-0.74, 2.88, 35.54], [-2.32, 2.44, 34.64], [-1.89, 4.01, 33.75], [-1.39, 1.5, 33.31], [-2.82, 4.95, 32.42], [-3.24, 3.35, 31.55], [-0.72, 2.83, 30.99], [-2.34, 2.45, 30.19], [-1.99, 4.09, 29.35], [-1.54, 1.65, 28.65], [-2.79, 4.91, 27.94], [-3.5, 3.61, 26.85], [-5.91, 4.02, 49.0], [-3.28, 7.42, 48.03], [0.99, 1.14, 47.26], [-2.48, 6.62, 46.58], [0.18, 1.94, 45.78], [-0.21, 0.33, 44.94], [-5.74, 3.85, 44.39], [-3.32, 7.46, 43.54], [-6.91, 5.01, 42.64], [-2.39, 6.52, 42.21], [0.19, 1.94, 41.31], [-0.24, 0.37, 40.42], [-5.77, 3.89, 39.98], [-3.32, 7.46, 39.09], [-6.91, 5.01, 38.2], [-2.39, 6.52, 37.76], [0.19, 1.94, 36.87], [-0.24, 0.37, 35.97], [-5.77, 3.89, 35.54], [-3.32, 7.46, 34.64], [-6.91, 5.01, 33.75], [-2.39, 6.52, 33.31], [0.19, 1.94, 32.42], [-0.22, 0.34, 31.54], [-5.74, 3.84, 30.99], [-3.34, 7.47, 30.18], [1.03, 1.09, 29.35], [-2.55, 6.68, 28.65], [0.23, 1.89, 27.94], [-0.37, 0.48, 26.93]], "relaxed_positions_A": [[-4.02, 4.02, 7.08], [-2.01, 6.03, 7.0], [-2.01, 6.03, 9.84], [-4.02, 4.02, 9.88], [-4.02, 4.02, 12.7], [-2.01, 6.03, 12.7], [-2.01, 6.03, 15.54], [-4.02, 4.02, 15.54], [-4.02, 4.02, 18.38], [-2.01, 6.03, 18.38], [-2.01, 6.04, 21.26], [-4.01, 4.02, 21.27], [-3.96, 3.98, 24.31], [-2.02, 6.06, 24.08], [-4.02, 8.04, 7.08], [-6.03, 6.03, 7.0], [-6.03, 6.03, 9.84], [-4.02, 8.04, 9.88], [0.0, 0.0, 12.7], [2.01, 2.01, 12.7], [2.01, 2.01, 15.54], [0.0, 0.0, 15.54], [0.0, 0.0, 18.38], [2.01, 2.01, 18.38], [-6.01, 6.02, 21.27], [0.01, -0.0, 21.27], [-0.02, 0.04, 24.41], [-6.0, 6.01, 24.06], [0.0, 4.02, 7.08], [-2.01, 2.01, 7.0], [-2.01, 2.01, 9.84], [0.0, 4.02, 9.88], [0.0, 4.02, 12.7], [-2.01, 2.01, 12.7], [-2.01, 2.01, 15.54], [0.0, 4.02, 15.54], [0.0, 4.02, 18.38], [-2.01, 2.01, 18.38], [-2.0, 2.0, 21.29], [0.0, 4.02, 21.26], [-0.0, 4.03, 24.12], [-1.99, 2.0, 24.1], [1.11, 5.03, 48.82], [-0.28, 4.41, 47.84], [-4.05, 2.16, 47.08], [0.52, 3.61, 46.4], [-4.85, 2.96, 45.6], [-1.23, 5.36, 44.76], [1.28, 4.86, 44.21], [-0.32, 4.46, 43.35], [-3.91, 2.01, 42.46], [0.61, 3.51, 42.02], [-4.85, 2.95, 41.13], [-1.26, 5.4, 40.24], [1.25, 4.9, 39.8], [-0.32, 4.46, 38.91], [-3.91, 2.01, 38.02], [0.61, 3.51, 37.58], [-4.85, 2.95, 36.69], [-1.26, 5.4, 35.79], [1.25, 4.9, 35.36], [-0.32, 4.46, 34.46], [-3.91, 2.01, 33.57], [0.61, 3.51, 33.13], [-4.85, 2.95, 32.24], [-1.22, 5.35, 31.4], [1.29, 4.84, 30.83], [-0.33, 4.46, 30.0], [-3.98, 2.09, 29.18], [0.49, 3.64, 28.54], [-4.85, 2.93, 27.79], [-1.36, 5.49, 26.83], [-3.92, 6.04, 48.82], [-5.3, 5.41, 47.84], [2.98, 3.16, 47.08], [-4.51, 4.62, 46.4], [2.18, 3.96, 45.6], [1.79, 2.35, 44.76], [-3.74, 5.87, 44.21], [-5.35, 5.46, 43.35], [-4.92, 7.03, 42.46], [-4.41, 4.52, 42.02], [2.19, 3.95, 41.13], [1.76, 2.39, 40.24], [-3.77, 5.9, 39.8], [-5.35, 5.46, 38.91], [-4.92, 7.03, 38.02], [-4.41, 4.52, 37.58], [2.19, 3.95, 36.69], [1.76, 2.39, 35.79], [-3.77, 5.9, 35.36], [-5.35, 5.46, 34.46], [-4.92, 7.03, 33.57], [-4.41, 4.52, 33.13], [2.19, 3.95, 32.24], [1.79, 2.34, 31.4], [-3.73, 5.85, 30.83], [-5.35, 5.46, 30.0], [3.04, 3.1, 29.19], [-4.55, 4.65, 28.56], [2.21, 3.92, 27.81], [1.63, 2.5, 26.84], [-0.9, 3.02, 48.82], [-2.29, 2.4, 47.84], [-2.04, 4.17, 47.08], [-1.49, 1.6, 46.4], [-2.84, 4.97, 45.6], [-3.24, 3.35, 44.76], [-0.73, 2.85, 44.21], [-2.33, 2.45, 43.35], [-1.9, 4.02, 42.46], [-1.4, 1.5, 42.02], [-2.84, 4.96, 41.13], [-3.27, 3.39, 40.24], [-0.76, 2.89, 39.8], [-2.33, 2.45, 38.91], [-1.9, 4.02, 38.02], [-1.4, 1.5, 37.58], [-2.84, 4.96, 36.69], [-3.27, 3.39, 35.79], [-0.76, 2.89, 35.36], [-2.33, 2.45, 34.46], [-1.9, 4.02, 33.57], [-1.4, 1.5, 33.13], [-2.84, 4.96, 32.24], [-3.23, 3.34, 31.4], [-0.71, 2.83, 30.83], [-2.34, 2.45, 30.0], [-1.98, 4.09, 29.18], [-1.52, 1.64, 28.53], [-2.83, 4.95, 27.79], [-3.55, 3.65, 26.67], [-5.93, 4.03, 48.82], [-3.29, 7.42, 47.84], [0.97, 1.15, 47.08], [-2.5, 6.63, 46.4], [0.17, 1.95, 45.6], [-0.22, 0.34, 44.76], [-5.75, 3.86, 44.21], [-3.34, 7.47, 43.35], [-6.93, 5.02, 42.46], [-2.4, 6.53, 42.02], [0.18, 1.94, 41.13], [-0.25, 0.38, 40.24], [-5.78, 3.89, 39.8], [-3.34, 7.47, 38.91], [-6.93, 5.02, 38.02], [-2.4, 6.53, 37.58], [0.18, 1.94, 36.69], [-0.25, 0.38, 35.79], [-5.78, 3.89, 35.36], [-3.34, 7.47, 34.46], [-6.93, 5.02, 33.57], [-2.4, 6.53, 33.13], [0.18, 1.94, 32.24], [-0.21, 0.32, 31.4], [-5.74, 3.84, 30.83], [-3.34, 7.47, 30.01], [1.02, 1.09, 29.19], [-2.54, 6.66, 28.54], [0.21, 1.91, 27.81], [-0.34, 0.45, 26.8]], "largest_force_eV_per_A": 0.077}, "notes_on_the_results": {"warnings": ["In r²SCAN's narrower gaps the two crystals' bands overlap, so charge that passes between them may make the offsets too small."]}, "run_times": ["structure search with the learned potential PET-MAD and D3 (162 atoms): 277 s on 16 vCPUs (AMD EPYC).", "r²SCAN+rVV10 potentials and edges of a bulk crystal in our DFT code, 2 runs (2 to 6 atoms): 4 to 7 s each on 16 vCPUs (AMD EPYC).", "HSE06 band edges of a bulk crystal in our DFT code, 2 runs (2 to 6 atoms): 10 to 12 s each on 16 vCPUs (AMD EPYC, Intel Xeon).", "r²SCAN+rVV10 relaxation of a slab in our DFT code, 3 runs (42 to 162 atoms): 33 to 2,902 s each on 16 vCPUs (AMD EPYC).", "r²SCAN+rVV10 single point of a slab in our DFT code (162 atoms): 332 s on 60 vCPUs (Intel Xeon).", "r²SCAN+rVV10 single point of a slab in our DFT code, 2 runs (42 to 120 atoms): 39 to 334 s each on 16 vCPUs (Intel Xeon)."]}